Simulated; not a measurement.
{"series": "O at the Σ9 (114)[1-10] symmetric tilt boundary of bcc metals", "what_changes": "the host", "about": "These values are gathered from the members' own records, and the series may have further members that aren't given here. A pair of members is compared in the methods that have both. The methods disagree on it if two put it in opposite orders, each by more than any stated margin, and it's otherwise too close to tell if one is within that margin. Signs are counted likewise. A percentage is null where the mean size is within the margin. Agreement between methods doesn't show that they're right.", "quantities": [{"quantity": "segregation energy, in eV: the guest's lowest form at the boundary less its lowest in the bulk, so negative where it's bound", "methods_and_checks": ["r²SCAN relaxations, from a learned potential's search, with the other methods as single points on those structures, scaled to their own lattices. They're at 0 K, with one guest in a small periodic cell. In our tests on 14 cases in metals, twice the area moved the lowest segregation energy by 0.04 eV on average (6% of the mean size, and at most 0.20 eV), and the change in the work of separation by 0.05 eV on average (5% of the mean size, and at most 0.39 eV). Harder searches on other potentials found a form over 0.05 eV lower, in the bulk or at the boundary, in none of 40 random cases, and on the faces in 1 of 40. This sort missed its lab check, of segregation energies in metals. Differences between guests' enthalpies in one metal were off by 0.43 eV, or 139% of their measured size. The median of three of our higher-energy boundaries stood for a polycrystal. Ours is the lowest site's energy at 0 K, while a measurement is made hot, and averages over many sites."], "members": [{"member": "Mo", "r²SCAN": -2.42, "PBEsol": -2.35, "RPBE": -2.2}, {"member": "W", "r²SCAN": -3.14, "PBEsol": -2.97, "RPBE": -2.84}], "agreement": {"margin": 0.05, "all methods": {"on_each_member's_sign": {"agree": 2, "disagree": 0}, "on_each_pair's_order": {"agree": 1, "disagree": 0}}, "PBEsol against r²SCAN": {"on_each_member's_sign": {"agree": 2, "disagree": 0}, "on_each_pair's_order": {"agree": 1, "disagree": 0}, "mean_difference": 0.12, "mean_absolute_difference_as_percent_of_the_mean_size": 4.3, "mean_absolute_difference_in_changes_between_members_as_percent_of_their_mean_size": 13.9}, "RPBE against r²SCAN": {"on_each_member's_sign": {"agree": 2, "disagree": 0}, "on_each_pair's_order": {"agree": 1, "disagree": 0}, "mean_difference": 0.26, "mean_absolute_difference_as_percent_of_the_mean_size": 9.4, "mean_absolute_difference_in_changes_between_members_as_percent_of_their_mean_size": 11.1}}}, {"quantity": "change in the ideal work of separation, in eV for each guest, when the boundary is parted into two free faces, with the guest in its lowest form on or just under either face", "methods_and_checks": ["r²SCAN relaxations, from a learned potential's search, with the other methods as single points on those structures, scaled to their own lattices. They're at 0 K, with one guest in a small periodic cell. In our tests on 14 cases in metals, twice the area moved the lowest segregation energy by 0.04 eV on average (6% of the mean size, and at most 0.20 eV), and the change in the work of separation by 0.05 eV on average (5% of the mean size, and at most 0.39 eV). Harder searches on other potentials found a form over 0.05 eV lower, in the bulk or at the boundary, in none of 40 random cases, and on the faces in 1 of 40. This sort passed its lab check, of the sign of a guest's effect on cohesion in metals. Most of those measurements are loose, and the size of the change is unchecked."], "members": [{"member": "Mo", "r²SCAN": -1.75, "PBEsol": -1.69, "RPBE": -1.81}, {"member": "W", "r²SCAN": -2.04, "PBEsol": -1.98, "RPBE": -2.31}], "agreement": {"margin": 0.05, "all methods": {"on_each_member's_sign": {"agree": 2, "disagree": 0}, "on_each_pair's_order": {"agree": 1, "disagree": 0}}, "PBEsol against r²SCAN": {"on_each_member's_sign": {"agree": 2, "disagree": 0}, "on_each_pair's_order": {"agree": 1, "disagree": 0}, "mean_difference": 0.06, "mean_absolute_difference_as_percent_of_the_mean_size": 3.2, "mean_absolute_difference_in_changes_between_members_as_percent_of_their_mean_size": 0.0}, "RPBE against r²SCAN": {"on_each_member's_sign": {"agree": 2, "disagree": 0}, "on_each_pair's_order": {"agree": 1, "disagree": 0}, "mean_difference": -0.165, "mean_absolute_difference_as_percent_of_the_mean_size": 8.7, "mean_absolute_difference_in_changes_between_members_as_percent_of_their_mean_size": 72.4}}}]}